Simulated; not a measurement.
{"property": "binding of a point defect to a dislocation", "host": "Nb", "host_structure": "bcc", "dislocation": "1/2⟨111⟩ screw dislocation", "burgers_vector": "1/2⟨111⟩, 2.83 Å long", "line": "⟨111⟩", "defect": "Hf in place of Nb", "series": ["Substitutes for Nb, and its vacancy, at the 1/2⟨111⟩ screw dislocation in Nb, by defect", "Hf in place of Nb at the dislocations of Nb, by dislocation", "Substitutional Hf at the 1/2⟨111⟩ screw dislocation in bcc elements, by host"], "definition": "The defect's energy in the perfect crystal less that at its best place found at the core, each over the same cell without it, so that a positive value means attraction. The defect is defined by the atoms added and removed, and may take any shape.", "cell": "A periodic cell of 405 atoms, 8.5 Å long along the line, has two straight dislocations of opposite sign. Each lies 20 Å from the nearest other, and the cell was strained to cancel its mean normal stresses across the line, which leaves shear stresses of up to 0.1 GPa. One dislocation takes the defect.", "method": "Plane-wave PAW DFT in our DFT code, at 0 K, with no vibrations or spin–orbit coupling. Every run has a cutoff of 330 eV (the middle of its fade, and below the program's default for many elements) and Gaussian smearing of 0.25 eV. PBEsol relaxed the structures, at its own lattice. The values in r²SCAN and RPBE are single points on those, scaled to each one's own volume. Each supercell's energy follows our DFT code's search for lower electronic states, magnetic ones included. The reference is a perfect supercell of 216 atoms with the same length along the line. Forces are under 0.02 eV/Å, with the atoms over 11 Å across the line from the defect held, on a 1×1×2 k-mesh that is shifted by a quarter step. Half-shifted meshes of 2×2×7 and 3×3×7 in the two cells, run from the same moments with no new search, change PBEsol's binding by +0.01 eV, which is added to each method's value. They also decide between places within 0.08 eV.", "search": "At the core the learned potential PET-MAD made 31 relaxations, from unlike sites and from random leaps. DFT relaxed 5 structures: the lowest of those and some sites picked for their strain or bonding. The perfect crystal was searched likewise, with 1 in DFT.", "known_errors": "This kind of calculation narrowly missed its check against measurements. r²SCAN gave 9 of 13 bindings within a factor of 1.5 (median error 18%), while H in Al, N in Fe, O in Ta and Ag in Al were 36 to 70% too weak. Differences between like cases had 13 of 16 signs right, but a median error of 53%, where 50% was allowed. That covers only the hosts Al, Fe, Ni, Cu, Ag, Ta and W. In a test with embedded-atom potentials, this cell bound a vacancy 1% more strongly in W and 7% more strongly in Fe than a cell over twice as wide. In 5 DFT repeats, a line at least half as long again changed the binding by 0.015 eV (3%) on average. In 11 random cases, a search twice as wide and from another seed changed none by over 0.03 eV (3%). On nine bindings in Al, Cu, Mo and W, eight of them in smaller cells, r²SCAN in VASP differed by 0.012 eV (2%) on average, and by at most 0.035 eV (9%). On 27 in Al, Nb and Ta it differed by 0.029 eV (4%) on average, and most for Fe, whose moments differed too: by 0.12 eV (14%) in Ta, and by 0.23 eV in Nb, where our DFT code found no binding. In 58 tests of r²SCAN, PBEsol and RPBE on small cells, these settings gave forces within 0.5% of those at 600 eV with the default cores.", "binding_energy_eV": {"PBEsol": 0.18, "r²SCAN": 0.14, "RPBE": 0.15}, "agreement": "All find attraction. They span 0.04 eV, or 26% of their mean size.", "by_place": {"about": "PBEsol's binding at each unlike place that it relaxed, on the relaxations' mesh, plus the finer meshes' change of the best place's binding. So the other rows can be 0.1 eV off.", "columns": ["x from the core's middle (Å)", "y", "the clean site's volume (% over the crystal's)", "nearest atoms", "binding (eV)"], "rows": [[-1.2, -0.6, 2.8, "12 Nb at 2.81–3.34 Å", 0.18], [-2.5, 1.8, 0.8, "12 Nb at 2.81–3.32 Å", 0.08], [-5.3, -2.9, 0.3, "14 Nb at 2.83–3.36 Å", 0.03], [9.7, -9.7, 0.1, "14 Nb at 2.88–3.28 Å", 0.02, "between the dislocations"], [1.5, 8.8, -0.6, "14 Nb at 2.81–3.33 Å", -0.03]]}, "structures_in_PBEsol": {"about": "Of the main states. Atoms are given in Å from the guest, with z along the line, and at the core y normal to {110}. The crystal's nearest neighbours are 2.83 Å apart. A Löwdin charge depends on its basis, and suits only a comparison of the two places.", "clean_core": {"atoms_unlike_the_crystal's_by_common_neighbour_analysis_in_2.83_ang_of_line": {"other": 3}}, "at_the_core": {"ang_from_the_core's_middle": 1.3, "clean_site's_Voronoi_volume_percent_over_the_crystal's": 2.8, "nearest_atoms": "12 Nb at 2.81–3.34 Å", "ang_off_its_site": 0.0, "host_atoms_that_moved_over_0.3_bonds": 0, "Lowdin_charge_e": -0.05, "moment_added_to_the_cell_muB": 0.0, "atoms": ["Hf 0.00 0.00 0.00", "Nb 1.40 -2.39 -0.47", "Nb -1.37 2.42 0.44", "Nb -0.02 0.02 -2.89", "Nb 1.37 2.38 0.92", "Nb 0.01 -0.03 2.89", "Nb 2.75 -0.01 -0.96", "Nb -1.39 -2.32 1.11", "Nb -2.73 0.02 -1.13", "Nb -1.38 -2.29 -1.74", "Nb -2.70 0.02 1.72", "Nb 2.74 0.00 1.89", "Nb 1.38 2.36 -1.93", "Nb 1.38 -2.34 2.37", "Nb -1.35 2.38 -2.40", "Nb -1.34 2.36 3.27"]}, "in_the_perfect_crystal": {"nearest_atoms": "14 Nb at 2.88–3.26 Å", "ang_off_its_site": 0.0, "host_atoms_that_moved_over_0.3_bonds": 0, "Lowdin_charge_e": -0.03, "moment_added_to_the_cell_muB": 0.0, "atoms": ["Hf 0.00 0.00 0.00", "Nb 0.00 0.00 -2.88", "Nb 0.00 0.00 2.88", "Nb -2.73 0.00 -0.96", "Nb 2.73 0.00 0.96", "Nb 1.37 -2.36 -0.96", "Nb -1.36 2.37 0.96", "Nb -1.37 -2.37 0.96", "Nb 1.37 2.37 -0.96", "Nb 2.66 0.00 -1.88", "Nb -2.66 0.00 1.88", "Nb -1.33 -2.31 -1.88", "Nb 1.33 -2.31 1.88", "Nb -1.33 2.31 -1.88", "Nb 1.33 2.31 1.88"]}}, "run_times": ["PBEsol relaxation of the host alone in the dipole's cell, with a search for lower electronic states, in our DFT code (405 atoms): 86 s on one H200.", "a search of a defect's sites and shapes, with the learned potential PET-MAD, 2 runs (216 to 405 atoms): 70 to 85 s each on 16 vCPUs (AMD EPYC).", "PBEsol relaxation of the defect in the dipole's cell, with a search for lower electronic states, in our DFT code, 5 runs (405 atoms): 77 to 79 s each on one H100.", "PBEsol single point of the host alone in the dipole's cell, on a finer mesh, in our DFT code (405 atoms): 27 s on one H200.", "PBEsol single point of the defect in the dipole's cell, on a finer mesh, in our DFT code (405 atoms): 30 s on one H100.", "r²SCAN single point of the defect in the dipole's cell, with a search for lower electronic states, in our DFT code (405 atoms): 122 s on one H100.", "r²SCAN single point of the host alone in the dipole's cell, with a search for lower electronic states, in our DFT code (405 atoms): 124 s on one H100.", "RPBE single point of the defect in the dipole's cell, with a search for lower electronic states, in our DFT code (405 atoms): 73 s on one H100.", "RPBE single point of the host alone in the dipole's cell, with a search for lower electronic states, in our DFT code (405 atoms): 76 s on one H200.", "PBEsol relaxation of the host alone in the perfect supercell, with a search for lower electronic states, in our DFT code (216 atoms): 707 s on 16 vCPUs (AMD EPYC).", "PBEsol relaxation of the defect in the perfect supercell, with a search for lower electronic states, in our DFT code (216 atoms): 28 s on one H100.", "PBEsol single point of the host alone in the perfect supercell, on a finer mesh, in our DFT code (216 atoms): 22 s on one H200.", "PBEsol single point of the defect in the perfect supercell, on a finer mesh, in our DFT code (216 atoms): 21 s on one H100.", "r²SCAN single point of the defect in the perfect supercell, with a search for lower electronic states, in our DFT code (216 atoms): 43 s on one H100.", "r²SCAN single point of the host alone in the perfect supercell, with a search for lower electronic states, in our DFT code (216 atoms): 1,597 s on 16 vCPUs (AMD EPYC).", "RPBE single point of the defect in the perfect supercell, with a search for lower electronic states, in our DFT code (216 atoms): 26 s on one H100.", "RPBE single point of the host alone in the perfect supercell, with a search for lower electronic states, in our DFT code (216 atoms): 891 s on 16 vCPUs (AMD EPYC)."]}